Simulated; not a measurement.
{"formula": "Ba2LaNbO6", "space_group": "R-3", "property": "effective masses", "method": {"name": "r²SCAN without spin–orbit coupling or phonons, as the bare bands' conductivity masses, averaged over each edge's carriers at 300 K", "program": "The DFT code and BoltzTraP2 26.3.1", "known_error": "In our tests against HSE06 with spin–orbit coupling, r²SCAN's mean masses were 8% off for the electrons of 12 semiconductors and 13% off for the holes of nine, which were mostly too light."}, "notes": ["A carrier's mass is the harmonic mean over directions.", "The distance to the next band is the least at one k-point, among the states within 0.1 eV of the edge.", "Coordinates of k are in the reciprocal axes of the conventional cell.", "The remaining notes are on the crystal's structure and ground state.", "In a wide-gap oxide of Ti, V, Nb, Ta, Mo or W, the gap in r²SCAN is typically 0 to 15% below the measured edge of absorption, by our tests."], "values": {"electron_mass_mₑ": 0.91, "electron_masses_by_direction_mₑ": {"in the ab plane": 0.92, "along c": 0.89}, "electron_density_of_states_mass_mₑ": 2.9, "effective_density_of_conduction_states_at_300_K_per_cm3": 1.3e+20, "conduction_bottom_at": "zone-boundary point k = (0, 0.5, 1)", "distance_to_the_next_conduction_band_eV": 0.09, "hole_mass_mₑ": 3.0, "hole_masses_by_direction_mₑ": {"in the ab plane": 2.7, "along c": 3.8}, "hole_density_of_states_mass_mₑ": 11, "effective_density_of_valence_states_at_300_K_per_cm3": 8.9e+20, "valence_top_at": "near k = (0.17, 0.37, 1.1)", "distance_to_the_next_valence_band_eV": 0.02}, "structure": {"cell": {"a": 6.159, "c": 14.791}, "sites": [["Ba", "6c", 0, 0, 0.2526], ["La", "3a", 0, 0, 0], ["Nb", "3b", 0, 0, 0.5], ["O", "18f", 0.034, 0.456, 0.2446]], "relaxed_in": "r²SCAN", "starting_structure": "a guess, made by putting other elements into another crystal's structure, and relaxing or resizing it with learned potentials"}, "ground_state": {"method": "r²SCAN", "program": "dft", "energy_above_hull_meV_per_atom": 0, "magnetic_order": "none"}, "run_times": {"this_property": ["r²SCAN single point with band energies, 3 runs (10 atoms, 4×4×4 k-mesh): from 6 s (bands at 1 k-point) to 8 s (bands at 28 k-points) on 4 vCPUs (AMD EPYC), summing to 22 s.", "r²SCAN single point with band energies, 4 runs (10 atoms, 4×4×4 k-mesh): from 8 s (bands at 263 k-points) to 10 s (bands at 320 k-points) on 16 vCPUs (AMD EPYC), summing to 37 s.", "BoltzTraP2, band interpolation and Boltzmann transport (10 atoms, 9 bands, 592 irreducible k-points): 38 s on 4 vCPUs (AMD EPYC).", "Together these used 14 vCPU-minutes."]}}